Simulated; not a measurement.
{"material": "Pnma Sr₂Ge(001) on Fddd RuAl₂(101)", "family": "junctions of semiconductors and insulators", "design": {"substrate": "RuAl2", "film": "Sr2Ge", "fit": 1}, "method": "One abrupt interface between two stoichiometric slabs in vacuum, at 0 K, with the film strained to the substrate. Indices are on the axes of each space group's standard setting. Each crystal was relaxed beforehand in r²SCAN+rVV10 in VASP. The learned potential PET-MAD ranked its faces and endings, and with D3 chose the arrangement, and but for magnetic metals and some other magnets set the film's thinning and inner displacements and each slab's far face, which DFT holds as they are. r²SCAN+rVV10 in our DFT code (PAW, 480 eV, dipole correction) relaxed up to 6 Å on each side of the interface, and the same atoms of each slab alone, for up to three pairs of endings. The values are those of the pair with the highest work of separation less the cost of its two cuts, which is the potential's less what the bare slabs gain in DFT. Band edges are those of the unstrained bulk crystals in HSE06, plus any spin–orbit shift from r²SCAN in VASP, lined up by the atoms' potentials in each slab's middle, and followed to the interface along any field there.", "check_against_measurements": {"summary": "The valence offsets were compared with published measurements on 103 pairs, whatever face was measured, and the conduction offsets on 40, many of them derived from measured gaps. They were 0.91 and 0.93 eV off (root mean square). Half of the valence offsets were within 0.38 eV, but 19 missed by over 1 eV, and the worst by 3.9 eV. Sorted afterwards, those with a face that is said to be made neutral by a partly filled plane, or with a warning of a field, did no better than predicting no change, and those with a gap of over 6 eV were about 1.2 eV off. The work and the dipole are unchecked. About a fifth of the library was added after this comparison: most of its magnets, ordered alloys and semimetals, every crystal of over 24 atoms, and those with Pr, Nd or a noble gas.", "properties": {"valence offset": {"bar": "missed, with a mean error in a change of 0.92 eV, against a bar of 0.35 and 1.76 for predicting no change", "least_change_taken_as_resolved": "0.95 eV"}, "conduction offset": {"bar": "missed, with a mean error in a change of 0.70 eV, against a bar of 0.35 and 1.42 for predicting no change", "least_change_taken_as_resolved": "0.95 eV"}}}, "warnings": ["Nothing tests how far the two crystals would react in time, or whether this interface could be grown. Other faces, endings or oxygen contents can give very different values."], "caution": "Some of these results are doubtful; see the notes after them.", "substrate": {"formula": "RuAl2", "space_group": "Fddd", "lattice_lengths_A": [4.699, 7.963, 8.772], "face": "(101)", "cells_in_the_ending": 1, "outer_planes_before_relaxing": "Ru₂Al₄, Ru₂Al₄ at 2.1 Å", "on_the_relaxed_bare_face": "each element's outermost atom lies at a depth of 0.0 Å for Al and 0.3 Å for Ru", "hse06_gap_eV": 0.59, "r2scan_rvv10_gap_without_spin_orbit_coupling_eV": 0.18, "spin_orbit_coupling_included": true, "bare_ionisation_energy_eV": 4.59, "bare_electron_affinity_eV": 3.99}, "film": {"formula": "Sr2Ge", "space_group": "Pnma", "lattice_lengths_A": [8.11, 5.14, 9.569], "face": "(001)", "cells_in_the_ending": 1, "outer_planes_before_relaxing": "Sr, SrGe at 0.8 Å, SrGe at 2.5 Å", "on_the_relaxed_bare_face": "each element's outermost atom lies at a depth of 0.0 Å for Sr and 0.8 Å for Ge", "note": "The lattice lengths are the unstrained crystal's, and the bare levels the strained film's.", "hse06_gap_eV": 0.78, "r2scan_rvv10_gap_without_spin_orbit_coupling_eV": 0.64, "spin_orbit_coupling_included": true, "bare_ionisation_energy_eV": 2.61, "bare_electron_affinity_eV": 1.83}, "fit": "1 cell of Sr₂Ge(001) on 1 of RuAl₂(101), with [010] along [10-1], in 39.6 Å² and 96 atoms; the film is strained by −1.8% and −3.2% in the plane and +1.8% along its normal", "values": {"valence_offset_eV": -0.71, "conduction_offset_eV": -0.52, "work_of_separation_J_per_m2": 1.64, "shortest_distance_across_A": 2.71, "interface_dipole_eV": -2.69, "alignment": "staggered (type II), with the lower conduction edge in Sr₂Ge and the higher valence edge in RuAl₂"}, "standard_errors": {"valence_offset_eV": 0.2, "conduction_offset_eV": 0.2, "interface_dipole_eV": 0.2}, "definitions": {"valence_offset_eV": "The film's valence edge less the substrate's.", "conduction_offset_eV": "The film's conduction edge less the substrate's.", "work_of_separation_J_per_m2": "The energy to part the interface into two relaxed slabs, with the film still strained.", "shortest_distance_across_A": "The shortest distance between an atom of the substrate and one of the film.", "interface_dipole_eV": "How far joining raises the film's levels against the substrate's, from where a common vacuum level puts them.", "standard_errors": "Rough allowances for tied endings, a field in a slab, charge in r²SCAN's bands or a semimetal's gap on the k-mesh. They aren't statistical, and leave out the method's own error."}, "search": ["the learned potential PET-MAD, with D3's dispersion, relaxed 32 placings, and has a work of separation of 1.75 J/m² for this one", "RuAl₂ ends, before relaxing and in one cell of its face, in Ru₂Al₄, Ru₂Al₄ at 2.1 Å", "Sr₂Ge ends, before relaxing and in one cell of its face, in Sr, SrGe at 0.8 Å, SrGe at 2.5 Å"], "other_endings": [], "bonding": "shortest distance across 2.71 Å (Ge–Al, the film's atom first); contacts within 1.17 times their covalent radii and 0.7 Å of both atoms' shortest: Ge–Al 2.5 per nm² at 2.71 Å, Sr–Ru 5.0 per nm² at 2.72–2.99 Å, Sr–Al 10.1 per nm² at 3.28–3.54 Å", "structure": {"cell_A": [[4.976, 0.0, 0.0], [0.0, 7.963, 0.0], [0.0, 0.0, 60.48]], "symbols": "Ru Ru Al Al Al Al Ru Ru Al Al Al Al Ru Ru Al Al Al Al Ru Ru Al Al Al Al Ru Ru Al Al Al Al Ru Ru Al Al Al Al Ru Ru Al Al Al Al Ru Ru Al Al Al Al Ru Ru Al Al Al Al Ru Ru Al Al Al Al Ru Ru Al Al Al Al Sr Ge Sr Sr Ge Sr Sr Ge Sr Sr Ge Sr Sr Ge Sr Sr Ge Sr Sr Ge Sr Sr Ge Sr Sr Ge Sr Sr Ge Sr", "substrate_atoms": 66, "positions_from_the_learned_potential_A": [[3.59, 5.94, 7.73], [1.1, 4.01, 7.73], [3.57, 3.38, 7.4], [1.08, 6.58, 7.4], [3.67, 0.45, 7.52], [1.19, 1.53, 7.53], [2.51, 1.97, 9.68], [0.03, 0.02, 9.67], [2.47, 7.29, 9.58], [4.96, 2.66, 9.58], [2.56, 4.58, 9.64], [0.07, 5.37, 9.64], [1.41, 5.97, 11.73], [3.9, 3.98, 11.73], [1.4, 3.33, 11.69], [3.89, 6.62, 11.69], [1.45, 0.63, 11.69], [3.93, 1.36, 11.69], [0.3, 1.99, 13.77], [2.79, 0.0, 13.77], [0.3, 7.33, 13.77], [2.79, 2.62, 13.77], [0.3, 4.61, 13.77], [2.79, 5.34, 13.77], [4.17, 5.97, 15.84], [1.68, 3.98, 15.84], [4.17, 3.35, 15.84], [1.68, 6.6, 15.84], [4.17, 0.63, 15.84], [1.68, 1.36, 15.84], [3.06, 1.99, 17.91], [0.57, 0.0, 17.91], [3.06, 7.33, 17.91], [0.57, 2.62, 17.91], [3.06, 4.61, 17.91], [0.57, 5.34, 17.91], [1.95, 5.97, 19.98], [4.44, 3.98, 19.98], [1.95, 3.35, 19.98], [4.44, 6.6, 19.98], [1.95, 0.63, 19.98], [4.44, 1.36, 19.98], [0.84, 1.99, 22.06], [3.33, 0.0, 22.06], [0.84, 7.33, 22.06], [3.33, 2.62, 22.06], [0.84, 4.61, 22.06], [3.33, 5.34, 22.06], [4.71, 5.97, 24.08], [2.22, 3.98, 24.08], [4.73, 3.33, 24.14], [2.24, 6.63, 24.14], [4.68, 0.62, 24.15], [2.2, 1.37, 24.14], [3.6, 1.97, 26.19], [1.11, 0.02, 26.19], [3.63, 7.32, 26.28], [1.17, 2.63, 26.25], [3.54, 4.6, 26.13], [1.07, 5.38, 26.13], [2.52, 5.92, 28.1], [0.05, 4.03, 27.98], [2.6, 3.37, 28.42], [0.08, 6.57, 28.39], [2.35, 0.44, 28.38], [4.84, 1.51, 28.3], [2.82, 3.92, 53.08], [0.33, 5.53, 52.24], [0.33, 0.67, 52.35], [2.82, 6.43, 50.59], [2.82, 1.63, 50.49], [0.34, 3.66, 49.72], [0.33, 7.68, 48.26], [2.82, 5.56, 47.58], [2.82, 2.35, 47.3], [0.33, 4.79, 45.8], [0.33, 1.59, 45.52], [2.82, 7.42, 44.84], [2.82, 3.44, 43.39], [0.33, 5.57, 42.71], [0.34, 0.81, 42.43], [2.82, 6.33, 40.92], [2.82, 1.58, 40.64], [0.34, 3.7, 39.96], [0.33, 7.68, 38.51], [2.82, 5.56, 37.83], [2.82, 2.35, 37.56], [0.33, 4.79, 36.05], [0.33, 1.59, 35.77], [2.82, 7.4, 35.1], [2.81, 3.48, 33.74], [0.31, 5.68, 33.08], [0.34, 0.74, 32.58], [2.8, 6.45, 31.0], [2.87, 1.73, 30.69], [0.31, 3.76, 30.64]], "relaxed_positions_A": [[3.59, 5.94, 7.73], [1.1, 4.01, 7.73], [3.57, 3.38, 7.4], [1.08, 6.58, 7.4], [3.67, 0.45, 7.52], [1.19, 1.53, 7.53], [2.51, 1.97, 9.68], [0.03, 0.02, 9.67], [2.47, 7.29, 9.58], [4.96, 2.66, 9.58], [2.56, 4.58, 9.64], [0.07, 5.37, 9.64], [1.41, 5.97, 11.73], [3.9, 3.98, 11.73], [1.4, 3.33, 11.69], [3.89, 6.62, 11.69], [1.45, 0.63, 11.69], [3.93, 1.36, 11.69], [0.3, 1.99, 13.77], [2.79, 0.0, 13.77], [0.3, 7.33, 13.77], [2.79, 2.62, 13.77], [0.3, 4.61, 13.77], [2.79, 5.34, 13.77], [4.17, 5.97, 15.84], [1.68, 3.98, 15.84], [4.17, 3.35, 15.84], [1.68, 6.6, 15.84], [4.17, 0.63, 15.84], [1.68, 1.36, 15.84], [3.06, 1.99, 17.91], [0.57, 0.0, 17.91], [3.06, 7.33, 17.91], [0.57, 2.62, 17.91], [3.06, 4.61, 17.91], [0.57, 5.34, 17.91], [1.95, 5.97, 19.98], [4.44, 3.98, 19.98], [1.95, 3.35, 19.98], [4.44, 6.6, 19.98], [1.95, 0.63, 19.98], [4.44, 1.36, 19.98], [0.84, 1.99, 22.06], [3.33, 0.0, 22.06], [0.84, 7.33, 22.06], [3.33, 2.62, 22.06], [0.84, 4.61, 22.06], [3.33, 5.34, 22.06], [4.72, 5.98, 24.1], [2.23, 3.99, 24.1], [4.73, 3.33, 24.13], [2.25, 6.64, 24.13], [4.7, 0.62, 24.15], [2.21, 1.37, 24.13], [3.62, 1.98, 26.19], [1.13, 0.04, 26.24], [3.66, 7.32, 26.28], [1.21, 2.66, 26.23], [3.56, 4.59, 26.13], [1.08, 5.4, 26.14], [2.58, 5.91, 28.12], [0.1, 4.02, 28.0], [2.63, 3.37, 28.42], [0.12, 6.53, 28.39], [2.44, 0.43, 28.41], [4.92, 1.53, 28.24], [2.8, 3.86, 53.18], [0.31, 5.47, 52.34], [0.31, 0.6, 52.45], [2.8, 6.36, 50.69], [2.8, 1.56, 50.59], [0.31, 3.59, 49.82], [0.31, 7.62, 48.36], [2.8, 5.49, 47.68], [2.8, 2.28, 47.4], [0.31, 4.72, 45.9], [0.31, 1.52, 45.62], [2.79, 7.36, 44.94], [2.8, 3.37, 43.49], [0.31, 5.5, 42.81], [0.31, 0.75, 42.53], [2.8, 6.27, 41.02], [2.8, 1.51, 40.74], [0.31, 3.63, 40.06], [0.31, 7.62, 38.61], [2.8, 5.49, 37.93], [2.8, 2.28, 37.66], [0.31, 4.72, 36.15], [0.31, 1.52, 35.87], [2.79, 7.32, 35.2], [2.79, 3.42, 33.79], [0.29, 5.6, 33.17], [0.31, 0.69, 32.72], [2.78, 6.4, 31.06], [2.85, 1.67, 30.79], [0.3, 3.69, 30.7]], "largest_force_eV_per_A": 0.054}, "notes_on_the_results": {"warnings": ["The slab of RuAl₂ carries a field, by which its levels are put 0.19 eV lower at the interface than in its middle. The values are less sure for that.", "Alone, the slab of RuAl₂ has states deep in its gap, as a face that isn't fully reconstructed does. Its bare levels, the dipole and the work may therefore be far from a real surface's, and so may the line-up where the crystals hardly bond.", "The slab of Sr₂Ge carries a field, by which its levels are put 0.16 eV lower at the interface than in its middle. The values are less sure for that.", "In r²SCAN's narrower gaps the two crystals' bands overlap, so charge that passes between them may make the offsets too small."]}, "run_times": ["structure search with the learned potential PET-MAD and D3 (96 atoms): 181 s on 16 vCPUs (AMD EPYC).", "r²SCAN+rVV10 potentials and edges of a bulk crystal in our DFT code, 2 runs (6 to 12 atoms): 6 to 7 s each on 16 vCPUs (AMD EPYC).", "HSE06 band edges of a bulk crystal in our DFT code, 2 runs (6 to 12 atoms): 12 to 15 s each on 16 vCPUs (Intel Xeon).", "r²SCAN+rVV10 relaxation of a slab in our DFT code, 2 runs (66 to 96 atoms): 59 to 262 s each on 16 vCPUs (AMD EPYC, Intel Xeon).", "r²SCAN+rVV10 single point of a slab in our DFT code, 2 runs (66 to 96 atoms): 35 to 162 s each on 16 vCPUs (AMD EPYC, Intel Xeon).", "r²SCAN+rVV10 relaxation of a slab in our DFT code (30 atoms): 97 s on 16 vCPUs (Intel Xeon).", "r²SCAN+rVV10 single point of a slab in our DFT code (30 atoms): 122 s on 16 vCPUs (Intel Xeon)."]}